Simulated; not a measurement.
{"formula": "K2Ac2RhO7", "space_group": "R-3c", "property": "magnetic ground state among collinear orders", "method": {"name": "r²SCAN", "program": "dft", "known_error": "On insulators without a U in our tests, it told rightly whether a magnet has a net moment or is an antiferromagnet in 124 of 135, missed measured ordered moments by 0.4 μB on average, and gave an order to 9 of 22 that really have none."}, "notes": ["The moments are spins alone, and a site's is that within a sphere whose radius is about 0.4 of its atom's shortest bond. That holds only a third to three quarters of a 4d or 5d ion's spin.", "A label such as O1 counts that element's sites, in the structure's order.", "The values with spin–orbit coupling rest on a further run, with no atom moved and the spins started along c. All the others leave it out.", "The magnetic orders were compared without spin–orbit coupling, which is strong on Rh, and can change which is lowest."], "caution": "Some of these results are doubtful; see the notes after them.", "structure": {"cell": {"a": 5.709, "c": 39.757}, "sites": [["K", "12c", 0, 0, 0.0861], ["Rh", "6b", 0, 0, 0], ["Ac", "12c", 0, 0, 0.1914], ["O", "6a", 0, 0, 0.25], ["O", "36f", 0.0136, 0.4699, 0.194]], "relaxed_in": "r²SCAN", "starting_structure": "a guess, made by putting other elements into another crystal's structure, and relaxing or resizing it with learned potentials"}, "values": {"magnetic_order": "antiferromagnetic", "kind_of_order_is_decided_in_this_method": true, "net_moment_μB_per_formula_unit": 0.0, "site_moments_μB": {"Rh": [1.23, -1.23], "O1": [0.03, -0.03], "O2": [0.18, -0.18]}, "with_spin_orbit": {"sizes_of_spin_moments_μB": {"Rh": 1.21, "O": {"from": 0.03, "to": 0.18}}}, "without_it_on_the_same_k_points": {"sizes_of_spin_moments_μB": {"Rh": 1.23, "O": {"from": 0.03, "to": 0.18}}}, "list_of_orders": [{"order": "the ground state's order (spins opposed in 2/3 of the Rh–Rh pairs at 5.71 Å and 2/3 at 7.40 Å)", "energy_meV_per_magnetic_atom": -10.5}, {"order": "spins opposed in 2/3 of the Rh–Rh pairs at 5.71 Å and 1/3 at 7.40 Å", "energy_meV_per_magnetic_atom": -10.3}, {"order": "spins opposed in 2/3 of the Rh–Rh pairs at 5.71 Å and half at 7.40 Å", "energy_meV_per_magnetic_atom": -10.3}, {"order": "parallel spins", "energy_meV_per_magnetic_atom": 0}]}, "ground_state": {"method": "r²SCAN", "program": "dft", "energy_above_hull_meV_per_atom": 0}, "notes_on_the_results": {"notes": ["By their coarse meshes of k-points, the list's energies can be several meV off.", "Spins are opposed in 2/3 of the Rh–Rh pairs at 5.71 Å and in 2/3 at 7.40 Å. The spins form alternating (110) layers, 2.9 Å apart.", "This is the lowest state found from seven collinear starts. The list's distances and energies, per Rh, are from rougher runs with fewer k-points, on the structure relaxed from parallel spins. With the two compared states relaxed and with the full k-points, this state lies 10.8 meV per Rh below parallel spins. The list leaves out further states, from +0.3 up.", "Without a U, the gap in r²SCAN of a compound with moments on an open d shell can be several times too narrow."]}}